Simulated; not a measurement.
{"property": "segregation of a dopant, solute or vacancy to a planar fault", "host": "Cu", "host_structure": "fcc", "fault": "top of the slip by 1/2[1 -1 0] on (1 1 0)", "guest": "V on a site of Cu", "series": ["Guests on sites of Cu at the top of the slip by 1/2[1 -1 0] on (1 1 0) in fcc Cu"], "definition": "A segregation energy is that of the cell with the guest at a site, less that with it at the reference, 10.8 Å from the fault's middle. A negative one means that the fault binds the guest. The crystal has slipped by 0.50 of the vector, where its energy is highest, so a negative one lowers the barrier to slip.", "method": "r²SCAN, with plane waves and PAW, in a fixed periodic cell of 136 sites, in which the faults lie 22 Å apart and the guest 8.8 Å from its images. The learned potential PET-MAD, which knows no charge, relaxed 15 starts, with the guest or its neighbours pushed off each site. r²SCAN relaxed every atom, from each ideal site, keeping each start's symmetry, with each atomic plane's centre held sideways. The plane waves faded out smoothly about a cutoff of 450 eV, with Gaussian smearing of 0.2 eV, and energies are taken to zero width. It was relaxed on 4×4×1 k-points, and its energy is on 7×7×2. The DFT code's search for lower electronic states ran on each final structure, on the coarser mesh, and included magnetic ones. PBEsol and RPBE repeated the main sites as single points on r²SCAN's structures, at 360 and 360 eV. The structures were scaled by 0.997 for PBEsol and 1.027 for RPBE, which brings the pure host to that functional's own volume. There is no spin–orbit coupling, and no vibration or temperature. Neighbours are listed out to 3.08 Å, or to 1.22 times the nearest one's distance if that is more.", "known_errors": "These segregation energies haven't been checked against measurements. Wider or longer cells, or denser k-meshes, moved the energies of ten substitutional solutes in nonmagnetic elemental metals by 0.005 eV (5%) on average, and at most by 0.02. Larger cells weren't tried in compounds. A search with three times the starts and no symmetry changed one of 13 cases drawn at random, none of them an interstitial, by over 0.01 eV. That was Ni in TiN, by 0.06, which can leave its site in several directions. A metal's expansion is an estimate, corrected by the finer mesh's stress and a guessed stiffness, and can differ by 0.05 Å from its relaxed structure's.", "segregation_energy_on_the_site_nearest_the_fault's_middle_eV": {"r2SCAN": 0.053, "PBEsol": 0.092, "RPBE": 0.078}, "agreement": "The methods agree on the sign. They span 0.039, or 52% of their mean size.", "lowest_site_near_the_fault": {"height_ang": -1.9, "segregation_energy_eV": {"r2SCAN": -0.046, "PBEsol": -0.044, "RPBE": -0.04}}, "sites": [{"height_ang": -0.75, "segregation_energy_eV": {"r2SCAN": 0.053, "PBEsol": 0.092, "RPBE": 0.078}, "r2SCAN": {"without_the_guest": {"neighbours_ang": "2 Cu at 2.328, 1 Cu at 2.465, 4 Cu at 2.476, 2 Cu at 2.528, 2 Cu at 2.932", "bader_charge_e": -0.02}, "neighbours_ang": "2 Cu at 2.384, 4 Cu at 2.566, 3 Cu at 2.609, 2 Cu at 2.821", "move_off_the_site_ang": 0.15, "bader_charge_e": 1.01, "moment_muB": 2.12, "segregation_on_the_coarser_mesh_eV": 0.057}}, {"height_ang": -1.9, "segregation_energy_eV": {"r2SCAN": -0.046, "PBEsol": -0.044, "RPBE": -0.04}, "r2SCAN": {"without_the_guest": {"neighbours_ang": "4 Cu at 2.476, 2 Cu at 2.528, 4 Cu at 2.551, 1 Cu at 2.557, 2 Cu at 2.932", "bader_charge_e": 0.01}, "neighbours_ang": "4 Cu at 2.533, 2 Cu at 2.554, 4 Cu at 2.595, 1 Cu at 2.624, 2 Cu at 2.870", "move_off_the_site_ang": 0.05, "bader_charge_e": 1.03, "moment_muB": 2.05, "segregation_on_the_coarser_mesh_eV": -0.056}}, {"height_ang": -3.21, "segregation_energy_eV": {"r2SCAN": 0.005}, "r2SCAN": {"without_the_guest": {"neighbours_ang": "1 Cu at 2.465, 1 Cu at 2.514, 4 Cu at 2.520, 2 Cu at 2.528, 4 Cu at 2.551", "bader_charge_e": 0.0}, "neighbours_ang": "1 Cu at 2.510, 6 Cu at 2.558, 1 Cu at 2.564, 4 Cu at 2.575", "move_off_the_site_ang": 0.01, "bader_charge_e": 1.02, "moment_muB": 1.99, "segregation_on_the_coarser_mesh_eV": 0.003}}, {"height_ang": -9.52, "segregation_energy_eV": {"r2SCAN": -0.009}, "r2SCAN": {"without_the_guest": {"neighbours_ang": "12 Cu at 2.529", "bader_charge_e": 0.0}, "neighbours_ang": "10 Cu at 2.560, 2 Cu at 2.565", "move_off_the_site_ang": 0.0, "bader_charge_e": 1.02, "moment_muB": 1.98, "segregation_on_the_coarser_mesh_eV": -0.027}}, {"height_ang": 10.78, "role": "the reference", "stands_at_eV": 0.0, "r2SCAN": {"without_the_guest": {"neighbours_ang": "12 Cu at 2.529", "bader_charge_e": 0.0}, "neighbours_ang": "2 Cu at 2.556, 10 Cu at 2.563", "move_off_the_site_ang": 0.0, "bader_charge_e": 1.02, "moment_muB": 2.0}}], "relaxation_volume_at_the_reference_from_the_cell's_pressure_r2SCAN_ang3": 3.8, "clean_fault_r2SCAN": {"energy_mJ_per_m2": 772, "expansion_along_the_normal_ang": 0.07, "volume_for_each_site_ang3": 11.47}, "perfect_crystal_r2SCAN": {"space_group": "Fm-3m (225)", "unstrained_cell_to_which_the_indices_refer": {"a_ang": 3.576, "b_ang": 3.576, "c_ang": 3.576, "alpha": 90.0, "beta": 90.0, "gamma": 90.0}, "bulk_modulus_at_fixed_shape_and_sites_GPa": 162}, "structures_r2SCAN": {"about": "The atoms are those nearest the guest, in Å from it, with z along the fault's normal.", "cell_ang": [[5.057, -7.151, 0.0], [5.057, 7.151, 0.0], [0.0, -1.788, 21.56]], "at_a_height_of_-0.75_ang": ["V 0.000 0.000 0.000", "Cu 0.000 1.888 1.454", "Cu 0.000 -1.889 1.456", "Cu 1.282 1.788 -1.322", "Cu -1.281 -1.784 -1.327", "Cu 1.281 -1.784 -1.327", "Cu -1.282 1.788 -1.322", "Cu 0.000 0.002 -2.608", "Cu 2.604 0.001 -0.182", "Cu -2.604 0.001 -0.182", "Cu 1.242 0.001 2.533", "Cu -1.242 0.001 2.533", "Cu -2.470 -1.771 1.329", "Cu 2.470 -1.771 1.329", "Cu 2.470 1.775 1.327", "Cu -2.470 1.775 1.327", "Cu 0.000 -3.543 -0.171", "Cu 0.000 3.547 -0.166", "Cu 2.529 0.002 -2.629", "Cu -2.529 0.002 -2.629", "Cu 0.000 -1.805 3.860", "Cu 0.000 1.808 3.859", "Cu 2.529 3.578 -0.151", "Cu -2.529 3.578 -0.151", "Cu 3.805 1.809 -1.325", "Cu -3.805 1.809 -1.325", "Cu 0.000 3.565 -2.633", "Cu 0.000 -3.563 -2.636", "Cu -1.262 -1.781 -3.876", "Cu 1.262 -1.781 -3.876"], "at_the_reference": ["V 0.000 0.000 0.000", "Cu 2.556 0.000 0.000", "Cu -2.556 0.000 0.000", "Cu 1.281 -1.810 1.282", "Cu 1.281 -1.809 -1.285", "Cu 1.281 1.809 1.285", "Cu 1.281 1.810 -1.282", "Cu -1.281 -1.810 1.282", "Cu -1.281 -1.809 -1.285", "Cu -1.281 1.809 1.285", "Cu -1.281 1.810 -1.282", "Cu 0.000 0.001 -2.565", "Cu 0.000 -0.001 2.565", "Cu 0.000 3.560 0.002", "Cu 0.000 -3.560 -0.002", "Cu 2.524 0.000 -2.528", "Cu 2.524 0.000 2.528", "Cu -2.524 0.000 -2.528", "Cu -2.524 0.000 2.528", "Cu -2.528 -3.576 0.000", "Cu -2.528 3.576 0.000", "Cu 3.799 -1.794 1.268", "Cu 3.799 1.794 -1.268", "Cu -3.799 -1.794 1.268", "Cu -3.799 1.794 -1.268", "Cu 0.000 -3.580 2.540", "Cu 0.000 3.580 -2.540", "Cu 0.000 3.581 2.541", "Cu 0.000 -3.581 -2.541", "Cu 1.260 -1.786 3.811"]}, "run_times": ["r²SCAN relaxation of the perfect crystal, in the DFT code (1 atoms): 12 s on 8 vCPUs (AMD EPYC).", "r²SCAN single points of the perfect crystal, in the DFT code (17 atoms): 338 s on 8 vCPUs (AMD EPYC).", "r²SCAN relaxations and single points along a slip, in the DFT code (17 atoms): 1,095 s on 16 vCPUs (AMD EPYC).", "a search of a guest's sites and forms on the learned potential PET-MAD (136 atoms): 57 s on 16 vCPUs (AMD EPYC).", "r²SCAN runs of the wide cell without a guest, in the DFT code, 2 runs (136 atoms): 285 to 1,100 s each on 16 vCPUs (AMD EPYC 9755, Intel Xeon).", "r²SCAN relaxation and single point of a guest at one site, in the DFT code (136 atoms): 1,648 s on 32 vCPUs (Intel Xeon).", "r²SCAN relaxation and single point of a guest at one site, in the DFT code, 3 runs (136 atoms): 73 to 82 s each on one H100.", "r²SCAN relaxation and single point of a guest at one site, in the DFT code (136 atoms): 1,683 s on 16 vCPUs (Intel Xeon 6975P-C).", "PBEsol search for the perfect crystal's volume, in the DFT code (1 atoms): 4 s on 8 vCPUs (AMD EPYC).", "PBEsol single points on r²SCAN's structures, in the DFT code, 3 runs (136 atoms): 888 to 1,779 s each on 16 vCPUs (AMD EPYC, Intel Xeon).", "RPBE search for the perfect crystal's volume, in the DFT code (1 atoms): 6 s on 8 vCPUs (AMD EPYC).", "RPBE single points on r²SCAN's structures, in the DFT code, 3 runs (136 atoms): 753 to 1,696 s each on 16 vCPUs (AMD EPYC, Intel Xeon)."]}